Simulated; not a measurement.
{"property": "local vibrational modes of a defect", "host": "silicon", "formula": "Si", "defect": "S on a site of Si paired with Se on a site of Si", "symbol": "S_Si–Se_Si", "charge": "0", "space_group_of_the_host": "Fd-3m", "series": ["Local modes of S on a site of Si paired with another defect, in silicon", "Local modes of S_Si–Se_Si in silicon, by charge", "Local modes of S_Si–Se_Si(0) across hosts"], "method": "Every value is calculated by DFT, and not measured, in the plane-wave PAW program VASP 6.6.1, and is in the meta-GGA r²SCAN unless it's under another method's name. The cell has 216 sites, on the lattice of r²SCAN in our DFT code, with one mean-value k-point, a cutoff of 500 eV and the PAW files S_GW, Se_GW and Si. Each run began with a rough one in PBEsol. The form and spin that it starts from were the lowest at this charge in HSE06, in a search of many sites, shapes and spins in our DFT code, on an earlier build, in which this charge is stable for some Fermi levels. That leaves out states whose carrier spreads into the host's bands. Such a search misses a lower form in about 4% of cases. r²SCAN relaxed that start, and moved the light atom (S#1) by ±0.02 Å along three axes. The other force constants began as the perfect supercell's in r²SCAN, with guessed springs for new bonds. Those that a local mode needs were then calculated, by further moves along it, until at least 95% of it lay along calculated moves. That analysis is by our own code. To compare methods, r²SCAN, the screened hybrid HSE06 and the GGAs PBEsol and RPBE were each set to relax the defect in a cell of 64 sites with one k-point, and to move one light atom there along its stiffest axis. All keep that one lattice. Each method's own would change its values. There is no dispersion term, spin–orbit coupling, temperature or zero-point expansion of the lattice.", "lab_check": "For modes of heavier atoms, r²SCAN passed a check against 45 measured lines in semiconductors, with none in an oxide. It found no mode for one. Its harmonic values of the rest were 2.0% off on average and 9% at worst, and its changes between defects in one host were 8% off, with the right sign in 269 of the 270 that were over 3%. HSE06 was about 2% off, and PBEsol and RPBE 3 to 4% too low. Over both H and heavier atoms, 45 isotope shifts were 4.6% off. Most of the measured lines were read in abstracts, reviews and tables, and no mode in a gap of the host's bands was among them.", "known_error": "In four defects in silicon, a 2×2×2 k-mesh changed the local modes in this cell by at most 1.3%. But it changed the two of H beside Pt by 6% and 25%, and H beside Ag didn't converge on it, so a defect with a deep level and a soft bond can be much further off. Harder PAW files at 950 eV changed 115 defects' modes by 0.5% on average and 7% at most. Moving every atom changed three defects' by at most 0.2%. A mode near a band's edge can count as local in one cell and not in another, and one can be missed if it's weakly localised, above all in a gap, or if it lies mostly on a displaced neighbour. Under 1,000 cm⁻¹ HSE06's values, which come from its forces, are now and then rough. ", "definitions": "A local mode here lies outside the perfect crystal's phonon bands (over 1% above their top, or in a gap and 2.5% clear of them), and has at least 30% of its kinetic energy on the light atoms and their neighbours. The defect's other atoms may have modes of their own, which are given apart, and only where they were calculated and lie over 2% above the bands. The point group is that of the atoms within about 3 Å of the defect, to 0.05 Å. Modes that it makes degenerate are given as one, at their mean, since the cell's shape and its k-points can split them, and can lower the point group too. Wavenumbers are harmonic unless they're called anharmonic, and are for each element's commonest isotope. Whether a mode shows in infrared absorption or Raman scattering isn't calculated. A light atom's force constants and own wavenumbers are with every other atom held, along its three principal axes, and aren't lines of a spectrum. Its quartiles are those of the wavenumbers among which its kinetic energy along that axis is shared once all atoms move. Inside the host's bands these are rough, since they rest mostly on the perfect crystal's force constants, and are no sharp lines. A small v is a vacancy.", "notes": ["In the search this charge was stable over less than 0.15 eV of Fermi levels in HSE06, so it may not occur in equilibrium."], "structure_in_r²SCAN": {"shape": "One S lies 0.53 Å from a 4-fold site of Si, with 3 Si at 2.30 Å. One Se lies on a 4-fold site of Si, with 3 Si at 2.42 Å. Those two atoms are 3.17 Å apart.", "point_group": "C3v", "atoms_Å": {"S#1": "0.000 0.000 0.000", "Si#2": "-1.139 1.643 1.140", "Si#3": "-1.141 -1.140 -1.643", "Si#4": "1.645 -1.139 1.141", "Se#5": "1.830 1.829 -1.832"}, "largest_force_left_eV/Å": 0.008}, "electrons_in_r²SCAN": {"net_spin_μB": 0, "least_gap_within_one_spin_at_the_k_point_eV": 0.3, "energies_of_other_net_spins_above_it_unrelaxed_with_64_sites_and_one_k_point_eV": {"2 μB": 0.47}}, "top_of_the_host's_phonon_bands_in_r²SCAN": "519 cm⁻¹, from the force constants of a perfect cell of 216 sites.", "local_modes": "In r²SCAN none was found about S#1, whose motion is shared among the host's own modes, or only weakly localised.", "light_atoms_in_r²SCAN": [{"atom": "S#1", "neighbours_Å": {"Si#2": 2.301, "Si#3": 2.303, "Si#4": 2.304}, "principal_axes": [{"axis": "0.35 -0.81 -0.47", "force_constant_eV/Å²": 9.0, "own_wavenumber_cm⁻¹": 277, "quartiles_cm⁻¹": [180, 290, 320]}, {"axis": "0.74 -0.07 0.67", "force_constant_eV/Å²": 8.91, "own_wavenumber_cm⁻¹": 275, "quartiles_cm⁻¹": [180, 290, 320]}, {"axis": "-0.58 -0.58 0.58", "force_constant_eV/Å²": 4.29, "own_wavenumber_cm⁻¹": 191, "quartiles_cm⁻¹": [130, 180, 230]}]}], "own_wavenumber_of_S#1_along_its_stiffest_axis": {"by_method_with_64_sites_and_one_k_point_cm⁻¹": {"r²SCAN": 281, "HSE06": 290, "PBEsol": 281, "RPBE": 280}, "methods'_range_as_%_of_their_mean": 3.4}, "bonds_by_method_with_64_sites_and_one_k_point_Å": {"mean from S#1 to Si#2, Si#3 and Si#4": {"r²SCAN": 2.298, "HSE06": 2.296, "PBEsol": 2.297, "RPBE": 2.303}}, "host_crystal": {"primitive_cell_Å": ["0.0000 2.7221 -2.7221", "-2.7221 -2.7221 0.0000", "0.0000 2.7221 2.7221"], "supercell_matrices": {"216 sites": [[-3, -6, -3], [-3, 0, 3], [-3, 0, -3]], "64 sites": [[-2, -4, -2], [-2, 0, 2], [-2, 0, -2]]}}, "run_times": ["r²SCAN relaxation, force constants and local modes, in VASP, in the main cell (216 atoms): 1,517 s on 32 vCPUs (Intel Xeon).", "r²SCAN relaxation and displacements, in VASP, in the small cell (64 atoms): 217 s on 16 vCPUs (Intel Xeon).", "HSE06 relaxation and displacements, in VASP, in the small cell (64 atoms): 240 s on 16 vCPUs (Intel Xeon).", "PBEsol relaxation and displacements, in VASP, in the small cell (64 atoms): 124 s on 16 vCPUs (Intel Xeon).", "RPBE relaxation and displacements, in VASP, in the small cell (64 atoms): 77 s on 16 vCPUs (Intel Xeon).", "r²SCAN single point at another spin, in VASP, in the small cell (64 atoms): 87 s on 16 vCPUs (Intel Xeon)."]}